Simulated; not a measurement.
{"material": "perovskite SmAlO₃, stress-free", "wanted": "its energy against competing phases", "series": ["perovskite AAlO₃, stress-free: A changes", "perovskite SmMO₃, stress-free: M changes"], "method": "Plane-wave PAW DFT in VASP 6.6.1 (a patched build, r10), at 0 K and without spin, in a neutral periodic cell, Sm₄Al₄O₁₂. It has a cutoff of 600 eV, mostly the GW potentials, a correction for Pulay stress, and 16 k-points, moved a quarter of a step off Γ. The 4f shell of Sm is held in the core. The learned potential PET-MAD searched for distortions from 34 shaken starts, and PBEsol relaxed its lowest minimum. Each functional relaxed the atoms and the lattice itself, and went on downhill wherever a vibration at Γ was unstable, alone or with a strain, whose stiffness was taken from the learned potential. So only distortions with this cell's period were tried. Each other phase has its own search and relaxations, in a cell and on a k-mesh of its own. The ilmenite-type and 4H hexagonal cells had no test of their vibrations in DFT. HSE06's energies are for the r²SCAN+rVV10 structures, as PBEsol's on a fine k-mesh plus the hybrid's change from it on a coarse one.", "definitions": "A formula unit is that of the undoped host, SmAlO₃, with its share of any added or missing atoms. Energies have no zero-point or thermal part, and no surfaces. A cell's framework is the bonds of the cations on Al's sites, up to 1.3 times each one's mean length. The cell counts as its phase while it keeps most of the ideal framework's bonds, gains few others, and keeps roughly its shape, so it may be tilted, distorted, or rebuilt around a dopant. Coordinations are Hoppe's effective ones.", "known_errors": ["These energies have no check against measurements for such oxides.", "In four cases, finer k-meshes moved these energies by up to 1.5 meV per formula unit (6% of that difference), and HSE06's by up to 4 meV (1% of that one).", "The learned potential slightly favours polar forms. Of the first 135 cells that were searched again from another seed, two ended lower, by 1 and 4 meV per formula unit. "], "the ilmenite-type phase's energy over the perovskite one's, in meV per formula unit": {"r²SCAN+rVV10": 1344.2, "PBEsol": 1189.0, "LDA": 1305.2, "HSE06": 1143.2, "methods_agree_on_the_sign": "yes"}, "the 4H hexagonal phase's energy over the perovskite one's, in meV per formula unit": {"r²SCAN+rVV10": 527.0, "PBEsol": 516.8, "LDA": 566.0, "HSE06": 494.6, "methods_agree_on_the_sign": "yes"}, "each_phase_in_r²SCAN+rVV10": {"perovskite": {"space_group": "Pnma", "a_b_c_A": [3.73, 3.73, 3.725], "volume_per_formula_unit_A3": 51.81, "mean_bond_A_and_coordination": {"Sm": [2.493, 8.8], "Al": [1.893, 6.0]}, "framework's_bonds": {"ideal": 24, "lost": 0, "new": 0}, "largest_shift_from_an_ideal_site_A": 0.35, "HSE06_gap_eV": 5.98}, "ilmenite-type": {"space_group": "R-3", "a_b_c_A": [5.245, 5.245, 14.706], "volume_per_formula_unit_A3": 58.39, "mean_bond_A_and_coordination": {"Sm": [2.312, 5.4], "Al": [1.942, 5.9]}, "framework's_bonds": {"ideal": 12, "lost": 0, "new": 0}, "largest_shift_from_an_ideal_site_A": 0.15, "HSE06_gap_eV": 5.96}, "4H hexagonal": {"space_group": "P31c", "a_b_c_A": [5.309, 5.309, 8.807], "volume_per_formula_unit_A3": 53.74, "mean_bond_A_and_coordination": {"Sm": [2.473, 7.6], "Al": [1.882, 5.9]}, "framework's_bonds": {"ideal": 24, "lost": 0, "new": 0}, "largest_shift_from_an_ideal_site_A": 0.36, "HSE06_gap_eV": 6.05}}, "run_times": ["a search with the learned potential PET-MAD, 3 runs (10 to 20 atoms): 32 to 122 s each on 16 vCPUs (AMD EPYC, Intel Xeon).", "PBEsol relaxation in VASP, 6 runs (10 to 20 atoms): 33 to 206 s each on 16 vCPUs (AMD EPYC, Intel Xeon).", "PBEsol forces on displaced atoms in VASP, 2 runs (20 atoms): 187 to 374 s each on 16 vCPUs (AMD EPYC, Intel Xeon).", "r²SCAN+rVV10 relaxation in VASP, 3 runs (10 to 20 atoms): 282 to 436 s each on 16 vCPUs (AMD EPYC, Intel Xeon).", "PBEsol permittivity and Born charges by perturbation theory in VASP, 2 runs (20 atoms): 262 to 298 s each on 16 vCPUs (AMD EPYC).", "r²SCAN+rVV10 forces on displaced atoms in VASP, 2 runs (20 atoms): 443 to 495 s each on 16 vCPUs (AMD EPYC).", "r²SCAN+rVV10 relaxation under constant forces in VASP (20 atoms): 414 s on 16 vCPUs (AMD EPYC).", "r²SCAN+rVV10 levels on a fine mesh in VASP (20 atoms): 118 s on 16 vCPUs (Intel Xeon).", "PBEsol relaxation under constant forces in VASP (20 atoms): 87 s on 16 vCPUs (AMD EPYC).", "PBEsol levels on a fine mesh in VASP, 4 runs (10 to 20 atoms): 52 to 102 s each on 16 vCPUs (AMD EPYC, Intel Xeon).", "LDA relaxation in VASP, 3 runs (10 to 20 atoms): 41 to 140 s each on 16 vCPUs (AMD EPYC, Intel Xeon).", "LDA forces on displaced atoms in VASP (20 atoms): 232 s on 16 vCPUs (AMD EPYC).", "LDA permittivity and Born charges by perturbation theory in VASP (20 atoms): 167 s on 16 vCPUs (Intel Xeon).", "LDA relaxation under constant forces in VASP (20 atoms): 107 s on 16 vCPUs (AMD EPYC).", "LDA levels on a fine mesh in VASP (20 atoms): 62 s on 16 vCPUs (AMD EPYC).", "HSE06 single point in VASP, 3 runs (10 to 20 atoms): 187 to 299 s each on 32 vCPUs (AMD EPYC).", "dielectric-dependent hybrid single point in VASP (20 atoms): 215 s on 32 vCPUs (Intel Xeon)."]}